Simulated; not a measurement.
{"series": "Wet etching by H₃O⁺ (hydrolysis), with 3 further water molecules: Si–NHSiH₃, with NH₂ or SiH₃ on the centre", "what_changes": "the number of SiH₃ groups on the centre", "about": "These values are gathered from the members' own records, and the series may have further members that aren't given here. A pair of members is compared in the methods that have both. The methods disagree on it if two put it in opposite orders, each by more than any stated margin, and it's otherwise too close to tell if one is within that margin. Signs are counted likewise. A percentage is null where the mean size is within the margin. Agreement between methods doesn't show that they're right.", "quantities": [{"quantity": "the free-energy barrier at 25 °C, in kJ/mol, as the largest rise from the separate reactants, their complex or an intermediate", "methods_and_checks": ["Each cluster is a free molecule, whose name gives the bond that breaks after a dash, or as atoms 1 and 2 of its SMILES, and one step's rate isn't a film's etch rate. The functionals' values are def2-TZVPD single points by PySCF 2.15.1, in SMD water unless another continuum is named, on B3LYP-D4's structures, which a learned potential proposed, and with B3LYP-D4's vibrations. Any CCSD(T) is Psi4 1.11's DLPNO, with MP2's correction to the basis limit and ωB97M-V's solvation. The separate reactants are the cluster alone, and the etchant with its waters, each at 1 mol/L but for water, which is pure. Every method's barrier is along the path whose top is the lowest found by ωB97M-V, though it may start from a minimum beside that path, and every method's highest free energy is on that same path, which needn't be the lowest by the other methods. These calculations missed their check against measurements. ωB97M-V's barriers are 13 kJ/mol (17%) off on average for molecules in water, and order 49 of 53 clearly different pairs rightly, but its differences are about as far off as the measured ones are large. Against films' etch rates it's 27 kJ/mol (30%) off for Si, Ge and their compounds, and 44 (54%) too low for metals' oxides. It orders only 24 of 35 clear pairs of films rightly, and wrongly makes nitride faster than silica in dilute HF, and Ge slower than Si in H₂O₂.", "Water's own path also runs in such a bath, so a barrier above water's doesn't mean that this etchant slows the step."]}, {"quantity": "the path's highest free energy above the separate reactants at 25 °C, in kJ/mol", "methods_and_checks": ["Each cluster is a free molecule, whose name gives the bond that breaks after a dash, or as atoms 1 and 2 of its SMILES, and one step's rate isn't a film's etch rate. The functionals' values are def2-TZVPD single points by PySCF 2.15.1, in SMD water unless another continuum is named, on B3LYP-D4's structures, which a learned potential proposed, and with B3LYP-D4's vibrations. Any CCSD(T) is Psi4 1.11's DLPNO, with MP2's correction to the basis limit and ωB97M-V's solvation. The separate reactants are the cluster alone, and the etchant with its waters, each at 1 mol/L but for water, which is pure. Every method's barrier is along the path whose top is the lowest found by ωB97M-V, though it may start from a minimum beside that path, and every method's highest free energy is on that same path, which needn't be the lowest by the other methods. These calculations missed their check against measurements. ωB97M-V's barriers are 13 kJ/mol (17%) off on average for molecules in water, and order 49 of 53 clearly different pairs rightly, but its differences are about as far off as the measured ones are large. Against films' etch rates it's 27 kJ/mol (30%) off for Si, Ge and their compounds, and 44 (54%) too low for metals' oxides. It orders only 24 of 35 clear pairs of films rightly, and wrongly makes nitride faster than silica in dilute HF, and Ge slower than Si in H₂O₂.", "Water's own path also runs in such a bath, so a barrier above water's doesn't mean that this etchant slows the step."], "members": [{"member": "Si(NH₂)₃–NHSiH₃", "ωB97M-V": 1.2, "PBE0-D3(BJ)": -4.2, "r²SCAN-D4": -4.4, "LC-ωPBE-D3(BJ)": -4.1, "CCSD(T)": 5.3, "ωB97M-V in C-PCM": 1.7}, {"member": "Si(SiH₃)(NH₂)₂–NHSiH₃", "ωB97M-V": 8.4, "PBE0-D3(BJ)": 2.1, "r²SCAN-D4": 1.3, "LC-ωPBE-D3(BJ)": 3.6, "ωB97M-V in C-PCM": 9.2}, {"member": "Si(SiH₃)₂(NH₂)–NHSiH₃", "ωB97M-V": 23.5, "PBE0-D3(BJ)": 17.0, "r²SCAN-D4": 12.6, "LC-ωPBE-D3(BJ)": 19.3, "ωB97M-V in C-PCM": 24.4}, {"member": "Si(SiH₃)₃–NHSiH₃", "ωB97M-V": 39.7, "PBE0-D3(BJ)": 46.1, "r²SCAN-D4": 51.5, "LC-ωPBE-D3(BJ)": 38.4, "ωB97M-V in C-PCM": 43.0}], "agreement": {"margin": 4.0, "all methods": {"on_each_member's_sign": {"agree": 2, "disagree": 1, "too_close_to_tell": 1}, "on_each_pair's_order": {"agree": 6, "disagree": 0}}, "PBE0-D3(BJ) against ωB97M-V": {"on_each_member's_sign": {"agree": 2, "disagree": 0, "too_close_to_tell": 2}, "on_each_pair's_order": {"agree": 6, "disagree": 0}, "mean_difference": -2.95, "mean_absolute_difference_as_percent_of_the_mean_size": 33.8, "mean_absolute_difference_in_changes_between_members_as_percent_of_their_mean_size": 30.3}, "r²SCAN-D4 against ωB97M-V": {"on_each_member's_sign": {"agree": 2, "disagree": 0, "too_close_to_tell": 2}, "on_each_pair's_order": {"agree": 6, "disagree": 0}, "mean_difference": -2.95, "mean_absolute_difference_as_percent_of_the_mean_size": 48.6, "mean_absolute_difference_in_changes_between_members_as_percent_of_their_mean_size": 53.3}, "LC-ωPBE-D3(BJ) against ωB97M-V": {"on_each_member's_sign": {"agree": 2, "disagree": 0, "too_close_to_tell": 2}, "on_each_pair's_order": {"agree": 6, "disagree": 0}, "mean_difference": -3.9, "mean_absolute_difference_as_percent_of_the_mean_size": 21.4, "mean_absolute_difference_in_changes_between_members_as_percent_of_their_mean_size": 9.6}, "ωB97M-V in C-PCM against ωB97M-V": {"on_each_member's_sign": {"agree": 3, "disagree": 0, "too_close_to_tell": 1}, "on_each_pair's_order": {"agree": 6, "disagree": 0}, "mean_difference": 1.37, "mean_absolute_difference_as_percent_of_the_mean_size": 7.6, "mean_absolute_difference_in_changes_between_members_as_percent_of_their_mean_size": 6.5}}}]}